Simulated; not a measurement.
{"material": "P2₁/m Nb₂Se₃(10-1) on I23 Bi₁₂SiO₂₀(100)", "family": "metals on semiconductors and insulators", "design": {"substrate": "Bi12SiO20", "film": "Nb2Se3", "fit": 1}, "method": "One abrupt interface between two stoichiometric slabs in vacuum, at 0 K, with the film strained to the substrate. Indices are on the axes of each space group's standard setting. Each crystal was relaxed beforehand in r²SCAN+rVV10 in VASP. The learned potential PET-MAD ranked its faces and endings, and with D3 chose the arrangement, and but for magnetic metals and some other magnets set the film's thinning and inner displacements and each slab's far face, which DFT holds as they are. r²SCAN+rVV10 in our DFT code (PAW, 480 eV, dipole correction) relaxed up to 6 Å on each side of the interface, and the same atoms of each slab alone, for up to three pairs of endings. The values are those of the pair with the highest work of separation less the cost of its two cuts, which is the potential's less what the bare slabs gain in DFT. Band edges are those of the unstrained bulk crystals in HSE06, plus any spin–orbit shift, lined up by the atoms' potentials in each slab's middle, and followed to the interface along any field there. The spin–orbit shifts of Bi₁₂SiO₂₀ are HSE06's own, on that build. They're how far the whole zone's edges move, against the mean potential, when the coupling is turned on.", "check_against_measurements": {"summary": "The barriers were compared with published measurements on 249 pairs, whatever face was measured and with a pair's two barriers related by its measured gap, and were 0.45 eV off for electrons and 0.53 for holes (root mean square), with the largest misses on wide gaps. Their differences between two substrates under one metal beat predicting none, though for electrons only narrowly without the gaps of over 5 eV, but those between two metals on one substrate didn't: they were 0.44 eV off against 0.38, though 70% of those measured at 0.2 eV or more had the right sign. The works were compared with those of 62 pairs, mostly from liquid drops on ceramics or glass and then raised by 28% (the median by which the solid metals' calculated surface energies exceed their liquids' measured surface tensions), and were 0.76 J/m² too high on average, most of all on nitrides, SiC and diamond, and their differences were worse than predicting none (1.04 against 0.54 J/m²). The dipole is unchecked. Where two metals' barriers were calculated to differ by 0.65 eV or more, the measured difference was typically a third of that, so a ranking of metals is the calculation's, and may not hold in real contacts. The 25 electron barriers that were calculated at 0.6 eV or less, with 1.5 eV or more for holes, were 0.5 eV too low on average. About a fifth of the library was added after this comparison: most of its magnets, ordered alloys and semimetals, every crystal of over 24 atoms, and those with Pr, Nd or a noble gas. Eleven electron barriers with those metals, seven of them Cr's, were then 0.77 eV off, or 0.43 without Cr on BN, which was 2.2 eV too low. Three more were stopped unfinished.", "properties": {"electron barrier": {"bar": "missed, with an error in a change of substrate of 0.63 eV, against a bar of 0.40 and 1.31 for predicting no change", "least_change_taken_as_resolved": "0.65 eV"}, "hole barrier": {"bar": "missed, with an error in a change of substrate of 0.80 eV, against a bar of 0.40 and 1.71 for predicting no change", "least_change_taken_as_resolved": "0.8 eV"}}, "failed": {"a barrier's change between two metals on one substrate": "an error of 0.44 eV, against a bar of 0.40 and 0.38 for predicting no change", "work of separation": "an error in a change of 1.04 J/m², against a bar of 0.45 and 0.54 for predicting no change"}}, "known_limit": "Against measurements of liquid metals on crystals with a gap, this method's works of separation did worse than predicting no change. They are those of ideal, clean faces, and can be many times the measured ones, above all on diamond, SiC and nitrides.", "warnings": ["Only those faces of Bi₁₂SiO₂₀ that have small cells were tried, so it may have one of lower energy.", "Nothing tests how far the two crystals would react in time, or whether this interface could be grown. Other faces, endings or oxygen contents can give very different values."], "caution": "Some of these results are doubtful; see the notes after them.", "substrate": {"formula": "Bi12SiO20", "space_group": "I23", "lattice_lengths_A": [10.07, 10.07, 10.07], "face": "(100)", "cells_in_the_ending": 1, "outer_planes_before_relaxing": "O₂, Bi₄SiO₄ at 1.0 Å, O₂ at 1.9 Å, O₂ at 2.3 Å", "on_the_relaxed_bare_face": "each element's outermost atom lies at a depth of 0.0 Å for O, 0.7 Å for Bi and 0.8 Å for Si", "hse06_gap_eV": 3.2, "r2scan_rvv10_gap_without_spin_orbit_coupling_eV": 2.82, "spin_orbit_coupling_included": true, "bare_ionisation_energy_eV": 6.61, "bare_electron_affinity_eV": 3.41}, "film": {"formula": "Nb2Se3", "space_group": "P2_1/m", "lattice_lengths_A": [6.554, 3.453, 9.237], "face": "(10-1)", "cells_in_the_ending": 1, "outer_planes_before_relaxing": "Se₂, NbSe at 0.6 Å, Nb₂ at 1.8 Å, NbSe at 3.1 Å", "on_the_relaxed_bare_face": "each element's outermost atom lies at a depth of 0.0 Å for Se and 1.0 Å for Nb", "note": "The lattice lengths are the unstrained crystal's, and the bare levels the strained film's.", "bare_work_function_eV": 4.85}, "fit": "3 cells of Nb₂Se₃(10-1) on 1 of Bi₁₂SiO₂₀(100), with [010] along [001], in 101.4 Å² and 192 atoms; the film is strained by +1.1% and −2.8% in the plane and +0.8% along its normal", "values": {"electron_barrier_eV": 0.59, "hole_barrier_eV": 2.61, "work_of_separation_J_per_m2": 0.61, "shortest_distance_across_A": 2.09, "interface_dipole_eV": 0.85}, "standard_errors": {}, "definitions": {"electron_barrier_eV": "The substrate's conduction edge less the Fermi level.", "hole_barrier_eV": "The Fermi level less the substrate's valence edge.", "work_of_separation_J_per_m2": "The energy to part the interface into two relaxed slabs, with the film still strained.", "shortest_distance_across_A": "The shortest distance between an atom of the substrate and one of the film.", "interface_dipole_eV": "How far joining raises the film's levels against the substrate's, from where a common vacuum level puts them."}, "search": ["the learned potential PET-MAD, with D3's dispersion, relaxed 32 placings of 2 pairs of endings, and has a work of separation of 0.66 J/m² for this one", "Bi₁₂SiO₂₀ ends, before relaxing and in one cell of its face, in O₂, Bi₄SiO₄ at 1.0 Å, O₂ at 1.9 Å, O₂ at 2.3 Å", "Nb₂Se₃ ends, before relaxing and in one cell of its face, in Se₂, NbSe at 0.6 Å, Nb₂ at 1.8 Å, NbSe at 3.1 Å"], "other_endings": ["in the same DFT with Bi₁₂SiO₂₀ ending in O₂, Bi₄O₂ at 0.5 Å, O₄ at 1.2 Å, Bi₄O₂ at 1.8 Å, which ranks 0.12 J/m² behind: electron barrier 0.64 eV, hole barrier 2.56 eV, dipole +1.78 eV and work of separation 0.49 J/m², with a bare ionisation energy of 5.63 eV for Bi₁₂SiO₂₀ and Nb–O nearest across (its joined cell's furthest atom, of O, moved 1.23 Å; less sure, for a rearranged joined cell and a rearranged bare slab)"], "bonding": "shortest distance across 2.09 Å (Nb–O, the film's atom first); contacts within 1.17 times their covalent radii and 0.7 Å of both atoms' shortest: Nb–O 2.0 per nm² at 2.09–2.22 Å", "structure": {"cell_A": [[10.07, 0.0, 0.0], [0.0, 10.07, 0.0], [0.0, 0.0, 44.8]], "symbols": "O O Bi Bi Bi Bi O O O O O O O O Bi Bi Bi Bi O O O O Bi Bi O O Si O O Bi Bi O O O O Bi Bi Bi Bi O O O O O O O O Bi Bi Bi Bi O O O O Bi Bi O O Si O O Bi Bi O O O O Bi Bi Bi Bi O O O O O O O O Bi Bi Bi Bi O O O O Bi Bi O O Si O O Bi Bi O O O O Bi Bi Bi Bi O O O O O O O O Bi Bi Bi Bi O O O O Bi Bi O O Si O O Bi Bi O O Se Se Se Nb Nb Nb Nb Se Se Se Se Se Se Nb Nb Nb Nb Se Se Se Se Se Se Nb Nb Nb Nb Se Se Se Se Se Se Nb Nb Nb Nb Se Se Se Se Se Se Nb Nb Nb Nb Se Se Se Se Se Se Nb Nb Nb Nb Se Se Se", "substrate_atoms": 132, "positions_from_the_learned_potential_A": [[6.63, 5.03, 6.97], [3.43, 5.04, 6.98], [6.82, 9.82, 7.47], [3.25, 0.26, 7.48], [4.97, 6.69, 7.42], [5.09, 3.38, 7.42], [7.86, 7.98, 7.78], [2.21, 2.1, 7.8], [9.87, 3.73, 7.92], [0.2, 6.36, 7.91], [4.95, 1.27, 8.15], [5.12, 8.81, 8.14], [3.08, 7.05, 8.62], [6.98, 3.03, 8.62], [9.78, 8.18, 8.72], [0.28, 1.9, 8.73], [1.93, 5.15, 8.49], [8.12, 4.93, 8.48], [2.47, 9.9, 9.35], [7.6, 0.17, 9.34], [5.77, 6.12, 9.45], [4.3, 3.95, 9.45], [3.26, 8.15, 10.45], [6.81, 1.93, 10.45], [1.31, 2.55, 10.5], [8.75, 7.52, 10.49], [5.03, 5.04, 10.47], [8.76, 2.58, 10.75], [1.31, 7.5, 10.74], [6.82, 8.32, 10.76], [3.25, 1.75, 10.75], [6.08, 4.23, 11.42], [3.99, 5.86, 11.41], [2.44, 0.16, 11.98], [7.63, 9.91, 11.98], [1.83, 4.89, 12.36], [8.24, 5.18, 12.36], [9.92, 1.76, 12.42], [0.15, 8.31, 12.42], [3.05, 3.05, 12.58], [7.02, 7.02, 12.58], [4.9, 8.73, 13.07], [5.17, 1.34, 13.07], [9.94, 6.38, 13.16], [0.13, 3.69, 13.16], [8.08, 1.99, 13.64], [1.99, 8.08, 13.64], [4.89, 3.28, 13.8], [5.18, 6.79, 13.8], [6.86, 0.15, 13.87], [3.21, 9.92, 13.87], [7.51, 4.9, 14.29], [2.56, 5.17, 14.29], [0.95, 0.95, 14.68], [9.12, 9.12, 14.68], [8.31, 3.21, 15.49], [1.76, 6.86, 15.49], [6.38, 7.59, 15.5], [3.69, 2.48, 15.5], [0.0, 0.0, 15.63], [3.69, 7.59, 15.77], [6.38, 2.48, 15.77], [1.76, 3.21, 15.78], [8.31, 6.86, 15.78], [0.95, 9.12, 16.58], [9.12, 0.95, 16.58], [7.51, 5.17, 16.97], [2.56, 4.9, 16.97], [6.86, 9.92, 17.39], [3.21, 0.15, 17.39], [4.89, 6.79, 17.46], [5.18, 3.28, 17.46], [8.08, 8.08, 17.62], [1.99, 1.99, 17.62], [9.94, 3.69, 18.11], [0.13, 6.38, 18.11], [4.9, 1.34, 18.19], [5.17, 8.73, 18.19], [3.05, 7.02, 18.68], [7.02, 3.05, 18.68], [9.92, 8.31, 18.84], [0.15, 1.76, 18.84], [1.83, 5.18, 18.91], [8.24, 4.89, 18.91], [2.48, 9.94, 19.33], [7.59, 0.13, 19.33], [5.99, 5.99, 19.71], [4.08, 4.08, 19.71], [3.28, 8.24, 20.52], [6.79, 1.83, 20.52], [1.34, 2.56, 20.53], [8.73, 7.51, 20.53], [5.04, 5.04, 20.67], [8.73, 2.56, 20.8], [1.34, 7.51, 20.8], [6.79, 8.24, 20.81], [3.28, 1.83, 20.81], [6.05, 4.12, 21.61], [4.03, 5.94, 21.62], [2.47, 0.17, 22.08], [7.63, 9.87, 22.1], [2.0, 4.96, 22.42], [8.07, 5.06, 22.42], [9.86, 1.73, 22.49], [0.19, 8.31, 22.48], [3.17, 3.22, 22.48], [6.91, 6.81, 22.44], [5.05, 8.75, 23.15], [5.04, 1.28, 23.2], [9.61, 6.5, 23.44], [0.47, 3.54, 23.43], [7.98, 2.17, 23.55], [2.06, 7.89, 23.55], [4.78, 3.2, 24.12], [5.32, 6.81, 24.05], [6.75, 0.11, 23.99], [3.34, 9.9, 23.98], [7.55, 4.9, 24.51], [2.5, 5.13, 24.53], [0.28, 1.27, 24.89], [9.75, 8.8, 24.99], [8.02, 2.98, 25.54], [2.06, 7.05, 25.53], [6.92, 7.83, 25.02], [3.18, 2.21, 25.12], [10.0, 0.05, 25.93], [3.96, 7.76, 25.52], [6.12, 2.3, 25.65], [1.4, 3.17, 25.43], [8.67, 6.86, 25.44], [1.25, 10.01, 26.87], [8.62, 0.36, 26.76], [4.85, 5.87, 37.69], [3.17, 9.16, 37.83], [4.85, 2.11, 37.29], [3.17, 3.99, 36.84], [3.17, 7.29, 36.1], [4.85, 9.73, 35.95], [4.85, 2.94, 34.78], [3.17, 4.88, 34.51], [4.85, 7.85, 34.28], [3.17, 0.91, 34.13], [4.85, 3.09, 31.87], [3.21, 6.24, 31.74], [4.86, 9.22, 31.47], [3.19, 1.08, 31.18], [3.23, 4.36, 30.04], [4.89, 6.81, 29.89], [4.87, 0.05, 29.12], [3.2, 1.93, 28.71], [4.84, 4.97, 28.11], [3.19, 8.19, 28.4], [1.49, 5.87, 37.69], [9.88, 9.16, 37.83], [1.49, 2.11, 37.29], [9.88, 3.99, 36.84], [9.88, 7.29, 36.1], [1.49, 9.73, 35.95], [1.49, 2.94, 34.78], [9.89, 4.88, 34.51], [1.49, 7.85, 34.28], [9.89, 0.91, 34.13], [1.5, 3.1, 31.84], [9.86, 6.31, 31.76], [1.5, 9.24, 31.37], [9.88, 1.06, 31.16], [9.89, 4.44, 30.07], [1.51, 6.81, 29.97], [1.42, 0.07, 28.93], [9.93, 2.1, 28.82], [1.52, 4.99, 28.21], [9.85, 8.06, 28.41], [8.21, 5.87, 37.69], [6.53, 9.16, 37.83], [8.2, 2.11, 37.29], [6.52, 3.99, 36.84], [6.52, 7.29, 36.1], [8.21, 9.73, 35.95], [8.21, 2.94, 34.78], [6.53, 4.88, 34.51], [8.2, 7.85, 34.28], [6.53, 0.91, 34.13], [8.21, 3.1, 31.83], [6.5, 6.24, 31.76], [8.2, 9.24, 31.32], [6.52, 1.07, 31.19], [6.45, 4.37, 30.03], [8.13, 6.81, 29.94], [8.32, 0.12, 28.88], [6.51, 1.96, 28.74], [8.18, 4.96, 28.21], [6.52, 8.22, 28.27]], "relaxed_positions_A": [[6.63, 5.03, 6.97], [3.43, 5.04, 6.98], [6.82, 9.82, 7.47], [3.25, 0.26, 7.48], [4.97, 6.69, 7.42], [5.09, 3.38, 7.42], [7.86, 7.98, 7.78], [2.21, 2.1, 7.8], [9.87, 3.73, 7.92], [0.2, 6.36, 7.91], [4.95, 1.27, 8.15], [5.12, 8.81, 8.14], [3.08, 7.05, 8.62], [6.98, 3.03, 8.62], [9.78, 8.18, 8.72], [0.28, 1.9, 8.73], [1.93, 5.15, 8.49], [8.12, 4.93, 8.48], [2.47, 9.9, 9.35], [7.6, 0.17, 9.34], [5.77, 6.12, 9.45], [4.3, 3.95, 9.45], [3.26, 8.15, 10.45], [6.81, 1.93, 10.45], [1.31, 2.55, 10.5], [8.75, 7.52, 10.49], [5.03, 5.04, 10.47], [8.76, 2.58, 10.75], [1.31, 7.5, 10.74], [6.82, 8.32, 10.76], [3.25, 1.75, 10.75], [6.08, 4.23, 11.42], [3.99, 5.86, 11.41], [2.44, 0.16, 11.98], [7.63, 9.91, 11.98], [1.83, 4.89, 12.36], [8.24, 5.18, 12.36], [9.92, 1.76, 12.42], [0.15, 8.31, 12.42], [3.05, 3.05, 12.58], [7.02, 7.02, 12.58], [4.9, 8.73, 13.07], [5.17, 1.34, 13.07], [9.94, 6.38, 13.16], [0.13, 3.69, 13.16], [8.08, 1.99, 13.64], [1.99, 8.08, 13.64], [4.89, 3.28, 13.8], [5.18, 6.79, 13.8], [6.86, 0.15, 13.87], [3.21, 9.92, 13.87], [7.51, 4.9, 14.29], [2.56, 5.17, 14.29], [0.95, 0.95, 14.68], [9.12, 9.12, 14.68], [8.31, 3.21, 15.49], [1.76, 6.86, 15.49], [6.38, 7.59, 15.5], [3.69, 2.48, 15.5], [0.0, 0.0, 15.63], [3.69, 7.59, 15.77], [6.38, 2.48, 15.77], [1.76, 3.21, 15.78], [8.31, 6.86, 15.78], [0.95, 9.12, 16.58], [9.12, 0.95, 16.58], [7.51, 5.17, 16.97], [2.56, 4.9, 16.97], [6.86, 9.92, 17.39], [3.21, 0.15, 17.39], [4.89, 6.79, 17.46], [5.18, 3.28, 17.46], [8.08, 8.08, 17.62], [1.99, 1.99, 17.62], [9.94, 3.69, 18.11], [0.13, 6.38, 18.11], [4.9, 1.34, 18.19], [5.17, 8.73, 18.19], [3.05, 7.02, 18.68], [7.02, 3.05, 18.68], [9.92, 8.31, 18.84], [0.15, 1.76, 18.84], [1.83, 5.18, 18.91], [8.24, 4.89, 18.91], [2.48, 9.94, 19.33], [7.59, 0.13, 19.33], [5.99, 5.99, 19.71], [4.08, 4.08, 19.71], [3.28, 8.24, 20.52], [6.79, 1.83, 20.52], [1.34, 2.56, 20.53], [8.73, 7.51, 20.53], [5.04, 5.04, 20.67], [8.73, 2.56, 20.8], [1.34, 7.51, 20.8], [6.79, 8.24, 20.81], [3.28, 1.83, 20.81], [6.04, 4.11, 21.6], [4.03, 5.95, 21.62], [2.47, 0.15, 22.04], [7.63, 9.89, 22.07], [2.0, 4.98, 22.45], [8.07, 5.04, 22.46], [9.87, 1.74, 22.51], [0.18, 8.31, 22.49], [3.16, 3.23, 22.47], [6.92, 6.8, 22.43], [5.05, 8.75, 23.1], [5.04, 1.28, 23.15], [9.61, 6.5, 23.44], [0.48, 3.55, 23.44], [7.99, 2.17, 23.55], [2.05, 7.88, 23.52], [4.8, 3.19, 24.09], [5.3, 6.82, 24.03], [6.75, 0.11, 23.97], [3.34, 9.88, 23.95], [7.56, 4.89, 24.53], [2.49, 5.14, 24.54], [0.28, 1.3, 24.86], [9.73, 8.82, 24.94], [8.01, 2.92, 25.58], [2.07, 7.08, 25.54], [6.91, 7.82, 25.0], [3.19, 2.22, 25.1], [9.98, 0.07, 25.89], [3.96, 7.81, 25.47], [6.11, 2.22, 25.59], [1.43, 3.18, 25.45], [8.65, 6.85, 25.45], [1.23, 10.01, 26.82], [8.59, 0.41, 26.68], [4.81, 5.97, 37.69], [3.13, 9.26, 37.83], [4.8, 2.2, 37.29], [3.12, 4.08, 36.85], [3.12, 7.39, 36.11], [4.81, 9.83, 35.96], [4.81, 3.04, 34.78], [3.13, 4.97, 34.52], [4.8, 7.94, 34.28], [3.13, 1.01, 34.13], [4.81, 3.19, 31.84], [3.16, 6.33, 31.74], [4.82, 9.33, 31.44], [3.14, 1.19, 31.15], [3.16, 4.43, 30.04], [4.86, 6.96, 29.9], [4.83, 0.12, 29.08], [3.15, 2.04, 28.67], [4.79, 5.12, 28.12], [3.16, 8.25, 28.34], [1.45, 5.97, 37.69], [9.84, 9.26, 37.83], [1.45, 2.2, 37.29], [9.84, 4.08, 36.85], [9.84, 7.39, 36.11], [1.45, 9.83, 35.96], [1.45, 3.04, 34.78], [9.84, 4.97, 34.52], [1.45, 7.94, 34.28], [9.84, 1.01, 34.13], [1.45, 3.17, 31.82], [9.81, 6.36, 31.73], [1.45, 9.33, 31.36], [9.84, 1.18, 31.1], [9.88, 4.47, 30.05], [1.47, 6.94, 29.96], [1.41, 0.1, 28.9], [9.89, 2.15, 28.71], [1.48, 5.11, 28.19], [9.8, 8.13, 28.35], [8.16, 5.97, 37.69], [6.48, 9.26, 37.83], [8.16, 2.2, 37.29], [6.48, 4.08, 36.85], [6.48, 7.39, 36.11], [8.16, 9.83, 35.96], [8.17, 3.04, 34.78], [6.49, 4.97, 34.52], [8.16, 7.94, 34.28], [6.49, 1.01, 34.13], [8.16, 3.18, 31.8], [6.46, 6.32, 31.76], [8.15, 9.33, 31.32], [6.48, 1.2, 31.14], [6.41, 4.45, 30.03], [8.07, 6.94, 29.92], [8.26, 0.17, 28.86], [6.47, 2.07, 28.7], [8.14, 5.06, 28.19], [6.47, 8.31, 28.21]], "largest_force_eV_per_A": 0.12}, "notes_on_the_results": {"warnings": ["The comparison with measurements had no search of the whole zone, and took every spin–orbit shift from r²SCAN, so it doesn't test how the edges of Bi₁₂SiO₂₀ are found here."]}, "run_times": ["structure search with the learned potential PET-MAD and D3 (192 atoms): 880 s on 16 vCPUs (AMD EPYC).", "r²SCAN+rVV10 potentials and edges of a bulk crystal in our DFT code (33 atoms): 11 s on 16 vCPUs (AMD EPYC).", "HSE06 band edges of a bulk crystal in our DFT code (33 atoms): 18 s on 60 vCPUs (AMD EPYC).", "r²SCAN+rVV10 relaxation of a slab in our DFT code, 5 runs (60 to 192 atoms): 103 to 2,788 s each on 16 vCPUs (AMD EPYC, Intel Xeon).", "r²SCAN+rVV10 single point of a slab in our DFT code, 2 runs (192 atoms): 405 to 674 s each on 60 vCPUs (Intel Xeon).", "r²SCAN+rVV10 single point of a slab in our DFT code, 3 runs (60 to 132 atoms): 123 to 350 s each on 16 vCPUs (Intel Xeon).", "HSE06 band edges of Bi₁₂SiO₂₀, at listed points and over the zone, in our DFT code (33 atoms): 38 s on 16 vCPUs (AMD EPYC).", "HSE06 band edges of Bi₁₂SiO₂₀ over the zone, without and with spin–orbit coupling, each started from r²SCAN, in our DFT code (33 atoms): 369 s on 16 vCPUs (Intel Xeon)."]}